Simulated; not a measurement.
{"material": "C2/m CuAl(001) on I4/mmm Bi₂O₂Se(103)", "family": "metals on semiconductors and insulators", "design": {"substrate": "Bi2O2Se", "film": "CuAl", "fit": 1}, "method": "One abrupt interface between two stoichiometric slabs in vacuum, at 0 K, with the film strained to the substrate. Indices are on the axes of each space group's standard setting. Each crystal was relaxed beforehand in r²SCAN+rVV10 in VASP. The learned potential PET-MAD ranked its faces and endings, and with D3 chose the arrangement, and but for magnetic metals and some other magnets set the film's thinning and inner displacements and each slab's far face, which DFT holds as they are. r²SCAN+rVV10 in our DFT code (PAW, 480 eV, dipole correction) relaxed up to 6 Å on each side of the interface, and the same atoms of each slab alone, for up to three pairs of endings. The values are those of the pair with the highest work of separation less the cost of its two cuts, which is the potential's less what the bare slabs gain in DFT. Band edges are those of the unstrained bulk crystals in HSE06, plus any spin–orbit shift, lined up by the atoms' potentials in each slab's middle, and followed to the interface along any field there. The spin–orbit shifts of Bi₂O₂Se are HSE06's own, on that build. They're how far the whole zone's edges move, against the mean potential, when the coupling is turned on.", "check_against_measurements": {"summary": "The barriers were compared with published measurements on 249 pairs, whatever face was measured and with a pair's two barriers related by its measured gap, and were 0.45 eV off for electrons and 0.53 for holes (root mean square), with the largest misses on wide gaps. Their differences between two substrates under one metal beat predicting none, though for electrons only narrowly without the gaps of over 5 eV, but those between two metals on one substrate didn't: they were 0.44 eV off against 0.38, though 70% of those measured at 0.2 eV or more had the right sign. The works were compared with those of 62 pairs, mostly from liquid drops on ceramics or glass and then raised by 28% (the median by which the solid metals' calculated surface energies exceed their liquids' measured surface tensions), and were 0.76 J/m² too high on average, most of all on nitrides, SiC and diamond, and their differences were worse than predicting none (1.04 against 0.54 J/m²). The dipole is unchecked. Where two metals' barriers were calculated to differ by 0.65 eV or more, the measured difference was typically a third of that, so a ranking of metals is the calculation's, and may not hold in real contacts. The 25 electron barriers that were calculated at 0.6 eV or less, with 1.5 eV or more for holes, were 0.5 eV too low on average. About a fifth of the library was added after this comparison: most of its magnets, ordered alloys and semimetals, every crystal of over 24 atoms, and those with Pr, Nd or a noble gas. Eleven electron barriers with those metals, seven of them Cr's, were then 0.77 eV off, or 0.43 without Cr on BN, which was 2.2 eV too low. Three more were stopped unfinished.", "properties": {"electron barrier": {"bar": "missed, with an error in a change of substrate of 0.63 eV, against a bar of 0.40 and 1.31 for predicting no change", "least_change_taken_as_resolved": "0.65 eV"}, "hole barrier": {"bar": "missed, with an error in a change of substrate of 0.80 eV, against a bar of 0.40 and 1.71 for predicting no change", "least_change_taken_as_resolved": "0.8 eV"}}, "failed": {"a barrier's change between two metals on one substrate": "an error of 0.44 eV, against a bar of 0.40 and 0.38 for predicting no change", "work of separation": "an error in a change of 1.04 J/m², against a bar of 0.45 and 0.54 for predicting no change"}}, "known_limit": "Against measurements of liquid metals on crystals with a gap, this method's works of separation did worse than predicting no change. They are those of ideal, clean faces, and can be many times the measured ones, above all on diamond, SiC and nitrides. Our DFT code often warns that a k-mesh, which is shifted off Γ, lacks the crystal's symmetry. For 107 bulk crystals with that warning, the HSE06 gaps were within 0.1 eV of VASP's. Its effect on the slabs is untested.", "warnings": ["Nothing tests how far the two crystals would react in time, or whether this interface could be grown. Other faces, endings or oxygen contents can give very different values."], "caution": "Some of these results are doubtful; see the notes after them.", "substrate": {"formula": "Bi2O2Se", "space_group": "I4/mmm", "lattice_lengths_A": [3.884, 3.884, 12.224], "face": "(103)", "cells_in_the_ending": 1, "outer_planes_before_relaxing": "O, BiSe at 0.6 Å, Bi at 0.9 Å, O at 1.4 Å", "on_the_relaxed_bare_face": "each element's outermost atom lies at a depth of 0.0 Å for O, 0.6 Å for Bi and 0.8 Å for Se", "hse06_gap_eV": 0.86, "r2scan_rvv10_gap_without_spin_orbit_coupling_eV": 0.85, "spin_orbit_coupling_included": true, "bare_ionisation_energy_eV": 5.48, "bare_electron_affinity_eV": 4.62}, "film": {"formula": "CuAl", "space_group": "C2/m", "lattice_lengths_A": [11.932, 4.062, 6.834], "face": "(001)", "cells_in_the_ending": 1, "outer_planes_before_relaxing": "CuAl₂, Cu₂ at 1.3 Å, Al₂ at 2.7 Å", "on_the_relaxed_bare_face": "each element's outermost atom lies at a depth of 0.0 Å for Al and 0.0 Å for Cu", "note": "The lattice lengths are the unstrained crystal's, and the bare levels the strained film's.", "bare_work_function_eV": 4.02}, "fit": "4 cells of CuAl(001) on 3 of Bi₂O₂Se(103), with [130] along [3-1-1], in 98.4 Å² and 240 atoms; the film is strained by +3.2% and −1.7% in the plane and −0.7% along its normal", "values": {"electron_barrier_eV": null, "hole_barrier_eV": null, "work_of_separation_J_per_m2": 1.46, "shortest_distance_across_A": 1.79, "interface_dipole_eV": null}, "standard_errors": {"electron_barrier_eV": null, "hole_barrier_eV": null, "interface_dipole_eV": null}, "definitions": {"electron_barrier_eV": "The substrate's conduction edge less the Fermi level.", "hole_barrier_eV": "The Fermi level less the substrate's valence edge.", "work_of_separation_J_per_m2": "The energy to part the interface into two relaxed slabs, with the film still strained.", "shortest_distance_across_A": "The shortest distance between an atom of the substrate and one of the film.", "interface_dipole_eV": "How far joining raises the film's levels against the substrate's, from where a common vacuum level puts them.", "standard_errors": "Rough allowances for tied endings, a field in a slab, charge in r²SCAN's bands or a semimetal's gap on the k-mesh. They aren't statistical, and leave out the method's own error."}, "search": ["the learned potential PET-MAD, with D3's dispersion, relaxed 48 placings of 3 pairs of endings, and has a work of separation of 1.58 J/m² for this one", "Bi₂O₂Se ends, before relaxing and in one cell of its face, in O, BiSe at 0.6 Å, Bi at 0.9 Å, O at 1.4 Å", "CuAl ends, before relaxing and in one cell of its face, in CuAl₂, Cu₂ at 1.3 Å, Al₂ at 2.7 Å"], "other_endings": null, "bonding": "shortest distance across 1.79 Å (Al–O, the film's atom first); contacts within 1.17 times their covalent radii and 0.7 Å of both atoms' shortest: Al–O 3.0 per nm² at 1.79–1.81 Å, Al–Se 3.0 per nm² at 2.50–2.58 Å, Cu–Bi 3.0 per nm² at 2.65–2.89 Å, Cu–Se 1.0 per nm² at 2.69 Å", "structure": {"cell_A": [[1.942, 8.444, 0.0], [-11.653, 0.0, 0.0], [0.0, 0.0, 51.2]], "symbols": "O Bi Se Bi O O Bi Se Bi O O Bi Se Bi O O Bi Se Bi O O Bi Se Bi O O Bi Se Bi O O Bi Se Bi O O Bi Se Bi O O Bi Se Bi O O Bi Se Bi O O Bi Se Bi O O Bi Se Bi O O Bi Se Bi O O Bi Se Bi O O Bi Se Bi O O Bi Se Bi O O Bi Se Bi O O Bi Se Bi O O Bi Se Bi O O Bi Se Bi O O Bi Se Bi O O Bi Se Bi O O Bi Se Bi O O Bi Se Bi O Cu Cu Al Al Al Cu Cu Al Cu Al Cu Cu Al Al Al Cu Cu Al Cu Al Cu Cu Al Al Al Cu Cu Al Cu Al Cu Cu Al Al Al Cu Cu Al Cu Al Cu Cu Al Al Al Cu Cu Al Cu Al Cu Cu Al Al Al Cu Cu Al Cu Al Cu Cu Al Al Al Cu Cu Al Cu Al Cu Cu Al Al Al Cu Cu Al Cu Al Cu Cu Al Al Al Cu Cu Al Cu Al Cu Cu Al Al Al Cu Cu Al Cu Al Cu Cu Al Al Al Cu Cu Al Cu Al Cu Cu Al Al Al Cu Cu Al Cu Al", "substrate_atoms": 120, "positions_from_the_learned_potential_A": [[-5.86, 6.69, 6.5], [-5.85, 4.45, 7.03], [-7.78, 1.99, 7.3], [-7.85, 7.52, 7.33], [-7.79, 5.38, 7.84], [-5.84, 4.14, 9.23], [-5.83, 1.85, 9.63], [-5.8, 7.63, 9.86], [-7.78, 4.98, 10.18], [-7.78, 2.8, 10.65], [-5.83, 1.41, 12.01], [-7.77, 7.6, 12.55], [-5.83, 4.96, 12.71], [-7.77, 2.32, 12.88], [-7.77, 0.07, 13.42], [-7.77, 7.17, 14.82], [-7.77, 4.92, 15.36], [-5.83, 2.28, 15.52], [-5.83, 8.08, 15.69], [-5.83, 5.83, 16.23], [-7.77, 4.49, 17.63], [-7.77, 2.24, 18.17], [-7.77, 8.04, 18.34], [-5.83, 5.4, 18.5], [-5.83, 3.15, 19.04], [-7.77, 1.81, 20.45], [-5.83, 8.0, 20.98], [-7.77, 5.36, 21.15], [-5.83, 2.72, 21.32], [-5.83, 0.47, 21.85], [-5.84, 7.56, 23.26], [-5.83, 5.25, 23.94], [-7.79, 2.59, 24.01], [-5.89, 0.13, 24.1], [-7.66, 6.26, 24.8], [-5.89, 4.65, 26.33], [-5.78, 2.45, 27.11], [-5.88, 8.25, 27.31], [-7.78, 5.63, 26.98], [-8.22, 3.4, 27.71], [-1.97, 6.69, 6.5], [-1.97, 4.45, 7.03], [-3.9, 1.99, 7.3], [-3.96, 7.52, 7.33], [-3.9, 5.38, 7.84], [-1.95, 4.14, 9.23], [-1.95, 1.85, 9.63], [-1.92, 7.63, 9.86], [-3.9, 4.98, 10.18], [-3.89, 2.8, 10.65], [-1.94, 1.41, 12.01], [-3.88, 7.6, 12.55], [-1.94, 4.96, 12.71], [-3.88, 2.32, 12.88], [-3.88, 0.07, 13.42], [-3.88, 7.17, 14.82], [-3.88, 4.92, 15.36], [-1.94, 2.28, 15.52], [-1.94, 8.08, 15.69], [-1.94, 5.83, 16.23], [-3.88, 4.49, 17.63], [-3.88, 2.24, 18.17], [-3.88, 8.04, 18.34], [-1.94, 5.4, 18.5], [-1.94, 3.15, 19.04], [-3.88, 1.81, 20.45], [-1.94, 8.0, 20.98], [-3.88, 5.36, 21.15], [-1.94, 2.72, 21.32], [-1.94, 0.47, 21.85], [-2.02, 7.61, 23.3], [-2.03, 5.38, 23.76], [-3.85, 2.6, 24.04], [-0.02, 8.43, 24.05], [-3.99, 6.27, 24.76], [-2.07, 4.83, 26.05], [-1.84, 2.7, 26.25], [-2.07, 8.07, 26.99], [-3.83, 5.89, 27.05], [-3.52, 2.68, 27.65], [-9.74, 6.69, 6.5], [-9.73, 4.45, 7.03], [-0.01, 1.99, 7.3], [-0.08, 7.52, 7.33], [-0.02, 5.38, 7.84], [-9.72, 4.14, 9.23], [-9.72, 1.85, 9.63], [-9.69, 7.63, 9.86], [-0.01, 4.98, 10.18], [-0.01, 2.8, 10.65], [-9.71, 1.41, 12.01], [-0.0, 7.6, 12.55], [-9.71, 4.96, 12.71], [-0.0, 2.32, 12.88], [-0.0, 0.07, 13.42], [-0.0, 7.17, 14.82], [-0.0, 4.92, 15.36], [-9.71, 2.28, 15.52], [-9.71, 8.08, 15.69], [-9.71, 5.83, 16.23], [-0.0, 4.49, 17.63], [-0.0, 2.24, 18.17], [-0.0, 8.04, 18.34], [-9.71, 5.4, 18.5], [-9.71, 3.15, 19.04], [-0.0, 1.81, 20.45], [-9.71, 8.0, 20.98], [0.0, 5.36, 21.15], [-9.71, 2.72, 21.32], [-9.71, 0.47, 21.85], [-9.66, 7.59, 23.28], [-9.77, 5.32, 23.68], [0.05, 2.77, 23.92], [-7.72, 8.44, 24.07], [-0.03, 6.24, 24.41], [-9.65, 4.85, 25.97], [-9.8, 2.68, 26.34], [-0.15, 0.01, 26.83], [0.1, 6.1, 27.03], [0.09, 3.48, 27.51], [-10.65, 2.61, 44.7], [-9.8, 5.07, 44.63], [-9.46, 0.62, 43.63], [-8.73, 3.29, 43.5], [0.04, 4.21, 43.15], [-7.83, 1.8, 41.89], [-10.38, 2.16, 41.86], [1.07, 6.4, 40.66], [0.12, 4.1, 40.61], [-9.08, 3.9, 40.6], [-7.85, 1.82, 39.36], [-10.4, 2.22, 39.27], [0.14, 4.05, 38.07], [-9.41, 0.55, 37.84], [-8.77, 3.38, 37.61], [-9.88, 5.22, 36.41], [-0.78, 5.61, 36.32], [0.45, 3.55, 35.09], [-8.74, 3.33, 35.06], [-9.68, 1.01, 35.02], [-9.94, 5.25, 33.79], [-0.8, 5.64, 33.71], [-8.77, 3.24, 32.53], [0.13, 4.03, 32.15], [-9.37, 0.43, 32.0], [-10.46, 2.26, 30.71], [-9.64, 4.7, 30.73], [-8.35, 2.84, 29.43], [-5.9, 2.56, 29.72], [0.05, 3.96, 29.23], [-7.25, 4.72, 44.7], [-6.4, 7.18, 44.63], [-6.06, 2.73, 43.63], [-5.33, 5.4, 43.5], [-8.21, 6.32, 43.15], [-4.43, 3.91, 41.89], [-6.98, 4.27, 41.86], [-9.13, 0.07, 40.66], [-8.14, 6.21, 40.61], [-5.68, 6.01, 40.6], [-4.45, 3.93, 39.36], [-7.0, 4.33, 39.27], [-8.12, 6.16, 38.07], [-6.01, 2.66, 37.84], [-5.37, 5.49, 37.61], [-6.48, 7.33, 36.41], [-9.03, 7.73, 36.32], [-7.81, 5.66, 35.09], [-5.35, 5.44, 35.06], [-6.28, 3.12, 35.02], [-6.52, 7.42, 33.81], [-9.06, 7.77, 33.73], [-5.34, 5.44, 32.63], [-8.05, 6.03, 32.4], [-6.0, 2.63, 32.13], [-7.12, 4.48, 30.85], [-6.21, 6.89, 30.79], [-4.83, 4.71, 30.03], [-2.29, 4.84, 29.7], [-8.54, 6.68, 29.88], [-2.4, 0.5, 44.7], [-1.54, 2.96, 44.63], [0.74, 6.96, 43.63], [-0.47, 1.18, 43.5], [-3.36, 2.1, 43.15], [-9.29, 8.13, 41.89], [-2.12, 0.05, 41.86], [-2.33, 4.29, 40.66], [-3.28, 1.99, 40.61], [-0.83, 1.79, 40.6], [-9.31, 8.16, 39.36], [-2.15, 0.11, 39.27], [-3.26, 1.94, 38.07], [0.78, 6.89, 37.84], [-0.51, 1.27, 37.61], [-1.63, 3.11, 36.41], [-4.18, 3.5, 36.32], [-2.95, 1.44, 35.09], [-0.49, 1.22, 35.06], [0.51, 7.34, 35.02], [-1.64, 3.17, 33.76], [-4.19, 3.53, 33.74], [-0.42, 1.19, 32.51], [-3.18, 1.87, 32.29], [0.89, 6.86, 32.08], [-2.2, 0.24, 30.77], [-1.36, 2.63, 30.7], [-0.21, 0.51, 29.34], [-9.33, 0.39, 29.49], [-3.42, 2.42, 29.4], [-3.85, 6.83, 44.7], [-4.94, 0.85, 44.63], [-2.66, 4.84, 43.63], [-1.93, 7.52, 43.5], [-4.81, 8.43, 43.15], [-1.03, 6.02, 41.89], [-3.58, 6.38, 41.86], [-5.73, 2.18, 40.66], [-4.74, 8.32, 40.61], [-2.28, 8.12, 40.6], [-1.05, 6.05, 39.36], [-3.6, 6.44, 39.27], [-4.72, 8.28, 38.07], [-2.62, 4.77, 37.84], [-1.97, 7.61, 37.61], [-5.02, 1.0, 36.41], [-7.58, 1.39, 36.32], [-4.41, 7.77, 35.09], [-1.95, 7.56, 35.06], [-2.89, 5.23, 35.02], [-5.04, 1.05, 33.78], [-7.61, 1.43, 33.72], [-1.87, 7.52, 32.51], [-4.66, 8.21, 32.31], [-2.63, 4.74, 32.1], [-3.65, 6.67, 30.76], [-4.74, 0.64, 30.8], [-1.72, 7.3, 29.36], [0.6, 6.45, 29.68], [-6.86, 0.29, 29.55]], "relaxed_positions_A": [[-5.86, 6.69, 6.5], [-5.85, 4.45, 7.03], [-7.78, 1.99, 7.3], [-7.85, 7.52, 7.33], [-7.79, 5.38, 7.84], [-5.84, 4.14, 9.23], [-5.83, 1.85, 9.63], [-5.8, 7.63, 9.86], [-7.78, 4.98, 10.18], [-7.78, 2.8, 10.65], [-5.83, 1.41, 12.01], [-7.77, 7.6, 12.55], [-5.83, 4.96, 12.71], [-7.77, 2.32, 12.88], [-7.77, 0.07, 13.42], [-7.77, 7.17, 14.82], [-7.77, 4.92, 15.36], [-5.83, 2.28, 15.52], [-5.83, 8.08, 15.69], [-5.83, 5.83, 16.23], [-7.77, 4.49, 17.63], [-7.77, 2.24, 18.17], [-7.77, 8.04, 18.34], [-5.83, 5.4, 18.5], [-5.83, 3.15, 19.04], [-7.77, 1.81, 20.45], [-5.83, 8.0, 20.98], [-7.77, 5.36, 21.15], [-5.83, 2.72, 21.32], [-5.83, 0.47, 21.85], [-5.84, 7.58, 23.25], [-5.8, 5.19, 24.03], [-7.81, 2.6, 23.97], [-5.9, 0.04, 24.11], [-7.67, 6.26, 24.78], [-5.95, 4.6, 26.26], [-5.81, 2.39, 27.07], [-5.96, 8.34, 27.32], [-7.76, 5.64, 26.99], [-8.26, 3.42, 27.75], [-1.97, 6.69, 6.5], [-1.97, 4.45, 7.03], [-3.9, 1.99, 7.3], [-3.96, 7.52, 7.33], [-3.9, 5.38, 7.84], [-1.95, 4.14, 9.23], [-1.95, 1.85, 9.63], [-1.92, 7.63, 9.86], [-3.9, 4.98, 10.18], [-3.89, 2.8, 10.65], [-1.94, 1.41, 12.01], [-3.88, 7.6, 12.55], [-1.94, 4.96, 12.71], [-3.88, 2.32, 12.88], [-3.88, 0.07, 13.42], [-3.88, 7.17, 14.82], [-3.88, 4.92, 15.36], [-1.94, 2.28, 15.52], [-1.94, 8.08, 15.69], [-1.94, 5.83, 16.23], [-3.88, 4.49, 17.63], [-3.88, 2.24, 18.17], [-3.88, 8.04, 18.34], [-1.94, 5.4, 18.5], [-1.94, 3.15, 19.04], [-3.88, 1.81, 20.45], [-1.94, 8.0, 20.98], [-3.88, 5.36, 21.15], [-1.94, 2.72, 21.32], [-1.94, 0.47, 21.85], [-2.0, 7.62, 23.28], [-2.05, 5.37, 23.79], [-3.84, 2.64, 24.03], [0.0, 8.41, 24.05], [-3.95, 6.26, 24.66], [-2.04, 4.83, 26.03], [-1.83, 2.7, 26.28], [-2.09, 8.05, 27.05], [-3.68, 5.79, 27.25], [-3.57, 2.63, 27.6], [-9.74, 6.69, 6.5], [-9.73, 4.45, 7.03], [-0.01, 1.99, 7.3], [-0.08, 7.52, 7.33], [-0.02, 5.38, 7.84], [-9.72, 4.14, 9.23], [-9.72, 1.85, 9.63], [-9.69, 7.63, 9.86], [-0.01, 4.98, 10.18], [-0.01, 2.8, 10.65], [-9.71, 1.41, 12.01], [0.0, 7.6, 12.55], [-9.71, 4.96, 12.71], [0.0, 2.32, 12.88], [0.0, 0.07, 13.42], [0.0, 7.17, 14.82], [0.0, 4.92, 15.36], [-9.71, 2.28, 15.52], [-9.71, 8.08, 15.69], [-9.71, 5.83, 16.23], [0.0, 4.49, 17.63], [0.0, 2.24, 18.17], [0.0, 8.04, 18.34], [-9.71, 5.4, 18.5], [-9.71, 3.15, 19.04], [0.0, 1.81, 20.45], [-9.71, 8.0, 20.98], [0.0, 5.36, 21.15], [-9.71, 2.72, 21.32], [-9.71, 0.47, 21.85], [-9.66, 7.59, 23.26], [-9.75, 5.32, 23.74], [0.05, 2.74, 23.88], [-7.71, 8.45, 24.08], [-0.0, 6.24, 24.43], [-9.64, 4.86, 25.97], [-9.79, 2.69, 26.4], [-0.15, 0.03, 26.83], [0.13, 6.11, 27.05], [0.11, 3.55, 27.54], [-10.65, 2.62, 44.76], [-9.8, 5.08, 44.69], [-9.46, 0.63, 43.7], [-8.73, 3.3, 43.56], [0.04, 4.22, 43.22], [-7.83, 1.81, 41.95], [-10.38, 2.17, 41.92], [1.07, 6.41, 40.73], [0.12, 4.11, 40.67], [-9.08, 3.91, 40.66], [-7.85, 1.83, 39.42], [-10.4, 2.23, 39.33], [0.13, 4.06, 38.14], [-9.41, 0.56, 37.9], [-8.77, 3.39, 37.67], [-9.88, 5.23, 36.47], [-0.78, 5.62, 36.38], [0.45, 3.56, 35.15], [-8.75, 3.34, 35.12], [-9.68, 1.02, 35.08], [-9.94, 5.27, 33.85], [-0.83, 5.67, 33.74], [-8.79, 3.27, 32.56], [0.12, 4.01, 32.2], [-9.37, 0.46, 32.02], [-10.48, 2.29, 30.74], [-9.67, 4.74, 30.76], [-8.36, 2.86, 29.46], [-5.92, 2.57, 29.7], [0.02, 4.01, 29.27], [-7.25, 4.73, 44.76], [-6.4, 7.19, 44.69], [-6.06, 2.74, 43.7], [-5.33, 5.41, 43.56], [-8.21, 6.33, 43.22], [-4.43, 3.92, 41.95], [-6.98, 4.28, 41.92], [-9.13, 0.08, 40.73], [-8.14, 6.22, 40.67], [-5.68, 6.02, 40.66], [-4.45, 3.94, 39.42], [-7.0, 4.34, 39.33], [-8.12, 6.17, 38.14], [-6.02, 2.67, 37.9], [-5.37, 5.5, 37.67], [-6.48, 7.34, 36.47], [-9.03, 7.73, 36.38], [-7.81, 5.67, 35.15], [-5.35, 5.45, 35.12], [-6.29, 3.13, 35.08], [-6.52, 7.43, 33.86], [-9.08, 7.79, 33.75], [-5.35, 5.47, 32.65], [-8.07, 6.05, 32.42], [-6.01, 2.64, 32.13], [-7.14, 4.48, 30.89], [-6.22, 6.92, 30.79], [-4.89, 4.73, 30.03], [-2.37, 4.81, 29.64], [-8.51, 6.68, 29.87], [-2.4, 0.5, 44.76], [-1.54, 2.97, 44.69], [0.74, 6.96, 43.7], [-0.47, 1.19, 43.56], [-3.36, 2.11, 43.22], [-9.29, 8.14, 41.95], [-2.12, 0.06, 41.92], [-2.33, 4.3, 40.73], [-3.28, 2.0, 40.67], [-0.83, 1.8, 40.66], [-9.31, 8.17, 39.42], [-2.15, 0.12, 39.33], [-3.26, 1.95, 38.14], [0.78, 6.89, 37.9], [-0.51, 1.28, 37.67], [-1.63, 3.12, 36.47], [-4.18, 3.51, 36.38], [-2.95, 1.45, 35.15], [-0.49, 1.23, 35.12], [0.51, 7.35, 35.08], [-1.65, 3.19, 33.83], [-4.21, 3.57, 33.75], [-0.45, 1.22, 32.52], [-3.18, 1.9, 32.3], [0.86, 6.86, 32.09], [-2.2, 0.24, 30.79], [-1.4, 2.65, 30.66], [-0.21, 0.53, 29.35], [-9.36, 0.42, 29.52], [-3.46, 2.46, 29.38], [-3.86, 6.84, 44.76], [-4.94, 0.86, 44.69], [-2.66, 4.85, 43.7], [-1.93, 7.52, 43.56], [-4.81, 8.44, 43.22], [-1.04, 6.03, 41.95], [-3.58, 6.39, 41.92], [-5.73, 2.19, 40.73], [-4.74, 8.33, 40.67], [-2.29, 8.13, 40.66], [-1.05, 6.05, 39.42], [-3.6, 6.45, 39.33], [-4.72, 8.28, 38.14], [-2.62, 4.78, 37.9], [-1.97, 7.61, 37.67], [-5.03, 1.0, 36.47], [-7.58, 1.4, 36.38], [-4.41, 7.78, 35.15], [-1.95, 7.56, 35.12], [-2.89, 5.24, 35.08], [-5.04, 1.08, 33.82], [-7.63, 1.46, 33.74], [-1.89, 7.55, 32.53], [-4.67, 8.23, 32.34], [-2.62, 4.75, 32.09], [-3.66, 6.67, 30.81], [-4.75, 0.66, 30.79], [-1.69, 7.26, 29.42], [0.66, 6.52, 29.68], [-6.9, 0.32, 29.56]], "largest_force_eV_per_A": 0.067}, "notes_on_the_results": {"warnings": ["The Fermi level has reached r²SCAN's own conduction band, whose carriers hold it back, so the barriers are less sure. The edges are read just behind the relaxed atoms.", "The comparison with measurements had no search of the whole zone, and took every spin–orbit shift from r²SCAN, so it doesn't test how the edges of Bi₂O₂Se are found here."], "why_null": "Values of electron_barrier_eV, hole_barrier_eV, interface_dipole_eV and other_endings that aren't known to be sound are left out."}, "run_times": ["structure search with the learned potential PET-MAD and D3 (240 atoms): 639 s on 16 vCPUs (AMD EPYC).", "r²SCAN+rVV10 potentials and edges of a bulk crystal in our DFT code (5 atoms): 5 s on 16 vCPUs (AMD EPYC).", "HSE06 band edges of a bulk crystal in our DFT code (5 atoms): 6 s on 16 vCPUs (AMD EPYC).", "r²SCAN+rVV10 relaxation of a slab in our DFT code, 7 runs (120 to 240 atoms): 106 to 3,448 s each on 16 vCPUs (AMD EPYC, Intel Xeon).", "r²SCAN+rVV10 single point of a slab in our DFT code, 3 runs (240 atoms): 616 to 786 s each on 60 vCPUs (AMD EPYC, Intel Xeon).", "r²SCAN+rVV10 single point of a slab in our DFT code, 4 runs (120 atoms): 264 to 392 s each on 16 vCPUs (AMD EPYC, Intel Xeon).", "HSE06 band edges of Bi₂O₂Se, at listed points and over the zone, in our DFT code (5 atoms): 14 s on 16 vCPUs (AMD EPYC).", "HSE06 band edges of Bi₂O₂Se over the zone, without and with spin–orbit coupling, each started from r²SCAN, in our DFT code (5 atoms): 34 s on 16 vCPUs (Intel Xeon)."]}